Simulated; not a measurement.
{"series": "Selective deposition: Si₂Cl₆ [hexachlorodisilane] on a layer of SiMe₃(NMe₂) [(dimethylamino)trimethylsilane] on each surface", "what_changes": "the surface", "about": "These values are gathered from the members' own records, and the series may have further members that aren't given here. A pair of members is compared in the methods that have both. The methods disagree on it if two put it in opposite orders, each by more than any stated margin, and it's otherwise too close to tell if one is within that margin. Signs are counted likewise. A percentage is null where the mean size is within the margin. Agreement between methods doesn't show that they're right.", "quantities": [{"quantity": "the whole precursor's adsorption energy on the full layer, in eV", "methods_and_checks": ["Plane-wave PAW DFT on slabs in the DFT code. Learned potentials proposed the structures, r²SCAN+rVV10 converged them, and any other method is a single point on those. Energies have no zero-point terms. Each member has the fastest of its searched reactions, by transition-state theory at 250 °C and 10 Pa, so the sort can change along the series. A product can fall back until its by-product leaves, or until a further step uses it up, which is assumed to take a second. An H atom that splits off an arriving molecule on a metal is assumed not to return. The layer is one packing in a small periodic cell, on an ideal slab, and a missing molecule repeats in every cell. A real layer has a range of gaps, and boundaries and dirt, and can spread aside to make room. A co-reactant can also change it, as by hydrolysing a silane's remaining ligands. So these numbers don't say whether a real film grows. No barrier in a layer has been checked against a measurement. Forty cases on layers were searched again, from another seed and with twice the effort. In r²SCAN+rVV10, 76 bound states moved by 0.06 eV on average (5% of the binding), and three were lower by 0.2 to 0.9 eV. 126 reactions' tops moved by 0.15 eV (13% of their mean distance from the gas's level): 12 were lower by 0.2 to 1.3 eV, and 14 higher by 0.2 to 1.0. So the fastest rate at 250 °C moved over a hundredfold on 17 of 75 faces. Both searches share their potentials and their rules for sites, and can miss the same path. These are calculated steps on ideal slabs, and no forecast of whether or where a film grows, even where the methods agree. A rule that we built on such steps called 22 of 50 published cases of selective deposition rightly (44%), where always saying “no selectivity” gets 25."], "members": [{"member": "amorphous SiO₂ with 4.1 OH per nm²", "r²SCAN+rVV10": -0.5, "rev-vdW-DF2": -0.46, "optB88-vdW": -0.73, "HSE06-D3(BJ)": -0.64, "ωB97M-V": -0.6}, {"member": "methylated amorphous SiO₂ (a model of SiOCH), with 2.8 Si–CH₃ and 1.4 OH per nm²", "r²SCAN+rVV10": -0.5, "rev-vdW-DF2": -0.46, "optB88-vdW": -0.72, "HSE06-D3(BJ)": -0.68, "ωB97M-V": -0.58}]}, {"quantity": "the energy of the fastest reaction's top on the full layer, from the reactants, in eV", "methods_and_checks": ["Plane-wave PAW DFT on slabs in the DFT code. Learned potentials proposed the structures, r²SCAN+rVV10 converged them, and any other method is a single point on those. Energies have no zero-point terms. Each member has the fastest of its searched reactions, by transition-state theory at 250 °C and 10 Pa, so the sort can change along the series. A product can fall back until its by-product leaves, or until a further step uses it up, which is assumed to take a second. An H atom that splits off an arriving molecule on a metal is assumed not to return. The layer is one packing in a small periodic cell, on an ideal slab, and a missing molecule repeats in every cell. A real layer has a range of gaps, and boundaries and dirt, and can spread aside to make room. A co-reactant can also change it, as by hydrolysing a silane's remaining ligands. So these numbers don't say whether a real film grows. No barrier in a layer has been checked against a measurement. Forty cases on layers were searched again, from another seed and with twice the effort. In r²SCAN+rVV10, 76 bound states moved by 0.06 eV on average (5% of the binding), and three were lower by 0.2 to 0.9 eV. 126 reactions' tops moved by 0.15 eV (13% of their mean distance from the gas's level): 12 were lower by 0.2 to 1.3 eV, and 14 higher by 0.2 to 1.0. So the fastest rate at 250 °C moved over a hundredfold on 17 of 75 faces. Both searches share their potentials and their rules for sites, and can miss the same path. These are calculated steps on ideal slabs, and no forecast of whether or where a film grows, even where the methods agree. A rule that we built on such steps called 22 of 50 published cases of selective deposition rightly (44%), where always saying “no selectivity” gets 25."], "members": [{"member": "amorphous SiO₂ with 4.1 OH per nm²", "note": "O–[C₃H₉Si]* + Si₂Cl₆ → O–Si(SiCl₃)Cl₂* + [C₃H₉Si]Cl, where the inhibitor's group is in square brackets.", "r²SCAN+rVV10": 1.64, "rev-vdW-DF2": 1.7, "optB88-vdW": 1.35, "HSE06-D3(BJ)": 1.58, "ωB97M-V": 1.36}, {"member": "methylated amorphous SiO₂ (a model of SiOCH), with 2.8 Si–CH₃ and 1.4 OH per nm²", "note": "O–H* + Si₂Cl₆ → O–Si(SiCl₃)Cl₂* + HCl.", "r²SCAN+rVV10": 0.89, "rev-vdW-DF2": 0.92, "optB88-vdW": 0.7, "HSE06-D3(BJ)": 0.79, "ωB97M-V": 0.82}]}, {"quantity": "the whole precursor's adsorption energy on the layer with one molecule missing, in eV", "methods_and_checks": ["Plane-wave PAW DFT on slabs in the DFT code. Learned potentials proposed the structures, r²SCAN+rVV10 converged them, and any other method is a single point on those. Energies have no zero-point terms. Each member has the fastest of its searched reactions, by transition-state theory at 250 °C and 10 Pa, so the sort can change along the series. A product can fall back until its by-product leaves, or until a further step uses it up, which is assumed to take a second. An H atom that splits off an arriving molecule on a metal is assumed not to return. The layer is one packing in a small periodic cell, on an ideal slab, and a missing molecule repeats in every cell. A real layer has a range of gaps, and boundaries and dirt, and can spread aside to make room. A co-reactant can also change it, as by hydrolysing a silane's remaining ligands. So these numbers don't say whether a real film grows. No barrier in a layer has been checked against a measurement. Forty cases on layers were searched again, from another seed and with twice the effort. In r²SCAN+rVV10, 76 bound states moved by 0.06 eV on average (5% of the binding), and three were lower by 0.2 to 0.9 eV. 126 reactions' tops moved by 0.15 eV (13% of their mean distance from the gas's level): 12 were lower by 0.2 to 1.3 eV, and 14 higher by 0.2 to 1.0. So the fastest rate at 250 °C moved over a hundredfold on 17 of 75 faces. Both searches share their potentials and their rules for sites, and can miss the same path. These are calculated steps on ideal slabs, and no forecast of whether or where a film grows, even where the methods agree. A rule that we built on such steps called 22 of 50 published cases of selective deposition rightly (44%), where always saying “no selectivity” gets 25."], "members": [{"member": "amorphous SiO₂ with 4.1 OH per nm²", "r²SCAN+rVV10": -0.57, "rev-vdW-DF2": -0.51, "optB88-vdW": -0.81, "HSE06-D3(BJ)": -0.69, "ωB97M-V": -0.66}]}, {"quantity": "the energy of the fastest reaction's top on the layer with one molecule missing, from the reactants, in eV", "methods_and_checks": ["Plane-wave PAW DFT on slabs in the DFT code. Learned potentials proposed the structures, r²SCAN+rVV10 converged them, and any other method is a single point on those. Energies have no zero-point terms. Each member has the fastest of its searched reactions, by transition-state theory at 250 °C and 10 Pa, so the sort can change along the series. A product can fall back until its by-product leaves, or until a further step uses it up, which is assumed to take a second. An H atom that splits off an arriving molecule on a metal is assumed not to return. The layer is one packing in a small periodic cell, on an ideal slab, and a missing molecule repeats in every cell. A real layer has a range of gaps, and boundaries and dirt, and can spread aside to make room. A co-reactant can also change it, as by hydrolysing a silane's remaining ligands. So these numbers don't say whether a real film grows. No barrier in a layer has been checked against a measurement. Forty cases on layers were searched again, from another seed and with twice the effort. In r²SCAN+rVV10, 76 bound states moved by 0.06 eV on average (5% of the binding), and three were lower by 0.2 to 0.9 eV. 126 reactions' tops moved by 0.15 eV (13% of their mean distance from the gas's level): 12 were lower by 0.2 to 1.3 eV, and 14 higher by 0.2 to 1.0. So the fastest rate at 250 °C moved over a hundredfold on 17 of 75 faces. Both searches share their potentials and their rules for sites, and can miss the same path. These are calculated steps on ideal slabs, and no forecast of whether or where a film grows, even where the methods agree. A rule that we built on such steps called 22 of 50 published cases of selective deposition rightly (44%), where always saying “no selectivity” gets 25."], "members": [{"member": "amorphous SiO₂ with 4.1 OH per nm²", "note": "O–H* + Si₂Cl₆ → O–Si(SiCl₃)Cl₂* + HCl.", "r²SCAN+rVV10": 0.71, "rev-vdW-DF2": 0.75, "optB88-vdW": 0.48, "HSE06-D3(BJ)": 0.66, "ωB97M-V": 0.69}]}]}